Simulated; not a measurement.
{"film": "amorphous In–Ga–Zn oxide (In:Ga:Zn = 5:1:6)", "defect": "an oxygen vacancy", "series": "Oxygen vacancies in amorphous In–Ga–Zn oxide (In:Ga:Zn = 5:1:6), from site to site", "method": "Plane-wave PAW DFT in our DFT code, at the one k-point (¼, ¼, ¼) and at the film's own fixed lattice. r²SCAN found the structures, with the middle of a smooth cutoff at 330 eV in the searches and then at 540 eV. HSE06, DD-PBE0 and HISS are single points at those structures, at 510 eV. DD-PBE0 has 1/ε∞ = 0.256 of exact exchange, by the film's calculated ε∞, and HISS is a double range-separated hybrid. An even number of electrons was relaxed without spin, and then tested for a lower magnetic state in r²SCAN, but in the hybrids only at saddles with a narrow gap. \"HSE06, relaxed\" is no single point, but has each structure converged again in HSE06. At each charge DFT relaxed starting structures about the site, and for a full shell that stayed there a learned potential proposed more. The lowest form at the site was taken, which needn't be the lowest in the cell. Where hops were searched, it then settled, step by step, into any lower minimum that it reaches with its electrons kept, either over less than 0.2 eV or, if that minimum is no hop away, by a way no higher than its lowest hop. Values are for the settled form unless they say otherwise. A vacancy lies at that O site of the perfect film which is left over when all O are matched to those by the least movement, so it can move while trapped electrons stay on some of the same metals. An ionised one often settles at another site, and its main level then includes that move. Annealing, which wasn't done, would let an ionised one find lower sites and the glass close up further about it, and so raise its levels. A hop moves an O or H by over 1.5 Å to another site, or changes what an H is bonded to. It keeps any trapped electrons at every minimum and saddle on its way, and in r²SCAN has a barrier back of at least 0.15 eV. Its barrier is r²SCAN's highest saddle over the start, with no zero-point energy or correction for images. Where it has several, those within 0.1 eV of that one were tested too, and some lower ones, as where its prefactor is large. Its rate adds the waiting time over any of them that lengthens the wait by a quarter or more in some method. An untested one may still be the slowest. A rate is along that one way, and counts no time in any minimum but the start. A hop's end may fall further. A single hop may be undone, so these aren't the activation energies of diffusion. Climbing-image nudged elastic bands (NEBs) ran towards the likeliest neighbouring minima. A saddle was sought at each hump, and any that converged was relaxed down both sides, until saddles, or NEBs with no hump, joined the two ends, or a few rounds had run. The lowest hops found are given, with each sort of end in turn. Rates are from harmonic transition-state theory with quantum modes and no thermal expansion, times Skodje and Truhlar's tunnelling factor for a parabolic barrier. A prefactor is one saddle's rate divided by exp(−barrier/kT), so it includes the zero-point energy, which the barrier leaves out. Every method's rate has r²SCAN's prefactor, in which any other mode within 15 cm⁻¹ of zero counts as 15. The modes are the whole cell's, at the lower cutoff. Structures and charges are r²SCAN's. In, Ga and Zn count as bonded to O within 2.65, 2.35 and 2.5 Å, and to H within 2.45, 2.2 and 2.25. A bond to O is broken or made if it passes that by 0.15 Å on both sides. Coordinates are in Å from the O, the vacant site, the H or the middle of two H.", "film's_making": "The film is modelled by 7 cubic, periodic and stoichiometric cells of 162 atoms, with no surface and no hydrogen of their own. A learned potential cooled each from a melt, at 10 K/ps from 1,900 to 700 K, at no pressure. 1 more of this film's cells was dropped for beginning to crystallise. r²SCAN relaxed the cells to zero pressure, though a cube keeps a shear stress of about 1 GPa, and aged them: it put a vacancy (neutral, and +2) or a proton at each O, or a hydride beside each metal atom, relaxed, undid that and relaxed again, and kept any form that was over 0.04 eV lower with no O–O or metal–metal bond. A wider search can still find lower ones. A sputtered or ALD film isn't made so, and its structure may differ.", "known_errors": "At 34 sites r²SCAN's search was repeated with twice the effort and another seed. Of their 50 lowest barriers, 37 stayed within 0.05 eV. The rest moved by a median of 24%, and three several-fold, mostly as the defect began in another form. At the full cutoff and with opposite finite differences, 12 hops' r²SCAN prefactors moved by 0.08 of a decade (root mean square; 20%), but the harmonic approximation itself wasn't tested. Converged again in cells eight times as large, in r²SCAN at the lower cutoff, 61 barriers moved by 0.10 eV (root mean square; 12% of their mean), and most where the defect rearranges the film widely. Nine more had saddles whose filled level lay over r²SCAN's conduction edge or within 0.3 eV of it, and at least four of those ionised. Even with their electrons kept at the defect, the nine fell by 25% on average (17% in HSE06 at those structures), and two by over 75%. At the same structures, 31 r²SCAN barriers differed in VASP by 0.05 eV (root mean square; 6%). Against the RPA at the same structures, 36 barriers of defects with H were on average 12% lower in r²SCAN, and 7 to 8% in HSE06 and DD-PBE0, while HISS's scattered by 12%. For 24 of bare vacancies, the root mean square difference was 5% in HSE06 and DD-PBE0, 10% in r²SCAN and 14% in HISS. ", "lab_check": "We found no measured barrier or rate that is known to be this defect's, so these values are unchecked. Models of films' anneals and transistors' drift that were built on like calculations have missed their tests against measurements.", "cell": {"atoms": "In30 Ga6 Zn36 O90", "side_Å": 12.75, "film's_density_g/cm³": 6.14}, "site": "cell 6, site 130 (InZn2), an O that was chosen at random, apart from its cell's others", "charges": [{"charge": "+2", "start": {"vacant_O_site_in_the_perfect_film": {"its_metals_(and_how_many_O_each_has)": "Zn at 1.90 Å (4 O), Zn at 1.93 Å (4 O), In at 2.09 Å (5 O)", "Bader_charge_e": -1.28, "electron's_potential_energy_over_the_mean_at_O_eV": 0.24}}, "search": "11 relaxations at neighbouring places, 18 NEBs and 16 saddles", "hops": [{"hop": "the vacancy moves", "saddles_on_the_way": 1, "film's_change": {"furthest_move": "O by 2.62 Å", "move_over_0.5_Å": "3 O, 2 Zn and 1 In", "bonds_broken": "2 In–O and 2 Zn–O", "bonds_made": "1 In–O and 2 Zn–O"}, "saddle": {"its_unstable_mode_moves_most": "O", "moving_O's_metals": "Zn at 2.05 Å (5 O), In at 2.07 Å (5 O), Zn at 2.42 Å (4 O), In at 2.55 Å (5 O)", "atoms_within_3.5_Å_of_the_moving_O_xyz": "O 0.00 0.00 0.00; Zn 0.11 1.02 -1.77; In -0.86 -1.61 -0.96; Zn -1.75 1.58 0.51; In 2.43 0.79 0.02; O -0.54 2.56 -0.59; O -0.42 -0.63 -2.76; O 2.13 0.13 2.01; O -1.34 1.39 2.32; O 2.01 1.30 -1.98; O -1.14 -3.02 0.55; In 0.52 1.16 3.14", "imaginary_wavenumber_cm⁻¹": 140}, "end": {"metals_about_the_emptied_site": "In3"}, "end_over_the_start_eV": {"r²SCAN": -0.4, "HSE06": -0.49, "DD-PBE0": -0.49, "HISS": -0.52}, "barrier_eV": {"r²SCAN": 0.48, "HSE06": 0.42, "DD-PBE0": 0.42, "HISS": 0.47, "HSE06, relaxed": 0.42}, "barrier's_range_across_methods": {"eV": 0.06, "percent_of_their_mean": 14}, "repeats": [{"method": "r²SCAN in VASP 6.6.1, with its usual PAW potentials (In_d, Ga_d, Zn, O and H), at 600 eV and at the same k-point and structures. Where a filled level lies within 0.5 eV of the conduction edge, the lower of a singlet and a triplet is taken. A charged cell's PBEsol start warns of BRMIX, as it begins from neutral atoms.", "barrier_eV": 0.48}], "zero-point_change_eV": 0.0, "rates": {"100 °C": {"prefactor_THz": 0.41, "log10_of_the_rate_per_second": {"r²SCAN": 5.2, "HSE06": 6.0, "DD-PBE0": 5.9, "HISS": 5.2, "HSE06, relaxed": 5.9}, "range_in_decades": 0.8}, "250 °C": {"prefactor_THz": 0.41, "log10_of_the_rate_per_second": {"r²SCAN": 7.0, "HSE06": 7.6, "DD-PBE0": 7.5, "HISS": 7.0, "HSE06, relaxed": 7.6}, "range_in_decades": 0.6}, "400 °C": {"prefactor_THz": 0.42, "log10_of_the_rate_per_second": {"r²SCAN": 8.0, "HSE06": 8.5, "DD-PBE0": 8.4, "HISS": 8.1, "HSE06, relaxed": 8.5}, "range_in_decades": 0.5}}, "notes": ["At the end, relaxing in HSE06 led to another structure, with a move of 0.9 Å, so that has no value."]}, {"hop": "the vacancy moves", "saddles_on_the_way": 1, "film's_change": {"furthest_move": "O by 1.85 Å", "move_over_0.5_Å": "2 O, 3 Zn and 1 Ga", "bonds_broken": "1 In–O, 1 Ga–O and 3 Zn–O", "bonds_made": "1 In–O, 1 Ga–O and 5 Zn–O"}, "saddle": {"its_unstable_mode_moves_most": "O", "moving_O's_metals": "Zn at 1.88 Å (4 O), Zn at 1.91 Å (4 O), In at 2.08 Å (6 O)", "atoms_within_3.5_Å_of_the_moving_O_xyz": "O 0.00 0.00 0.00; Zn 0.74 -1.70 -0.31; Zn -1.81 -0.25 -0.53; In -0.32 1.60 1.29; O -2.03 1.73 -0.12; O 1.26 2.65 -0.02; O -1.57 -1.81 -1.70; O 2.44 -1.44 0.79; Zn 0.34 2.48 -1.69; O 1.34 1.46 2.58; O 0.02 -3.27 0.88; O 1.33 -2.50 -1.99", "imaginary_wavenumber_cm⁻¹": 72}, "end": {"metals_about_the_emptied_site": "InZn3"}, "end_over_the_start_eV": {"r²SCAN": 0.29, "HSE06": 0.33, "DD-PBE0": 0.34, "HISS": 0.51, "HSE06, relaxed": 0.33}, "barrier_eV": {"r²SCAN": 0.59, "HSE06": 0.6, "DD-PBE0": 0.61, "HISS": 0.69, "HSE06, relaxed": 0.57}, "barrier's_range_across_methods": {"eV": 0.12, "percent_of_their_mean": 19}, "zero-point_change_eV": -0.05, "rates": {"100 °C": {"prefactor_THz": 26.0, "log10_of_the_rate_per_second": {"r²SCAN": 5.4, "HSE06": 5.3, "DD-PBE0": 5.2, "HISS": 4.1, "HSE06, relaxed": 5.7}, "range_in_decades": 1.6}, "250 °C": {"prefactor_THz": 21.0, "log10_of_the_rate_per_second": {"r²SCAN": 7.6, "HSE06": 7.6, "DD-PBE0": 7.5, "HISS": 6.7, "HSE06, relaxed": 7.8}, "range_in_decades": 1.1}, "400 °C": {"prefactor_THz": 20.0, "log10_of_the_rate_per_second": {"r²SCAN": 8.9, "HSE06": 8.8, "DD-PBE0": 8.8, "HISS": 8.1, "HSE06, relaxed": 9.0}, "range_in_decades": 0.9}}}, {"hop": "the vacancy moves", "saddles_on_the_way": 1, "film's_change": {"furthest_move": "O by 2.24 Å", "move_over_0.5_Å": "2 O and 6 Zn", "bonds_broken": "6 Zn–O", "bonds_made": "7 Zn–O"}, "saddle": {"its_unstable_mode_moves_most": "O", "moving_O's_metals": "Zn at 1.84 Å (3 O), Zn at 1.93 Å (4 O), Zn at 1.98 Å (5 O)", "atoms_within_3.5_Å_of_the_moving_O_xyz": "O 0.00 0.00 0.00; Zn -0.22 -1.06 -1.48; Zn -0.69 1.68 0.66; Zn 0.14 -0.85 1.78; O -0.15 1.13 2.37; Zn 2.09 1.70 0.45; O 0.62 -2.68 1.06; O 0.69 2.88 -0.13; O 1.46 -2.00 -1.75; Zn -2.59 0.80 -1.40; O -0.91 1.32 -2.72; O -2.15 2.43 -0.33", "imaginary_wavenumber_cm⁻¹": 121}, "end": {"metals_about_the_emptied_site": "Zn4"}, "end_over_the_start_eV": {"r²SCAN": 0.33, "HSE06": 0.32, "DD-PBE0": 0.32, "HISS": 0.36, "HSE06, relaxed": 0.29}, "barrier_eV": {"r²SCAN": 1.05, "HSE06": 1.09, "DD-PBE0": 1.1, "HISS": 1.23, "HSE06, relaxed": 1.09}, "barrier's_range_across_methods": {"eV": 0.18, "percent_of_their_mean": 16}, "zero-point_change_eV": -0.04, "rates": {"100 °C": {"prefactor_THz": 5.9, "log10_of_the_rate_per_second": {"r²SCAN": -1.4, "HSE06": -2.0, "DD-PBE0": -2.1, "HISS": -3.9, "HSE06, relaxed": -1.9}, "range_in_decades": 2.5}, "250 °C": {"prefactor_THz": 5.1, "log10_of_the_rate_per_second": {"r²SCAN": 2.6, "HSE06": 2.2, "DD-PBE0": 2.1, "HISS": 0.8, "HSE06, relaxed": 2.2}, "range_in_decades": 1.8}, "400 °C": {"prefactor_THz": 4.8, "log10_of_the_rate_per_second": {"r²SCAN": 4.8, "HSE06": 4.5, "DD-PBE0": 4.4, "HISS": 3.5, "HSE06, relaxed": 4.5}, "range_in_decades": 1.4}}}]}, {"charge": "0", "start": {"vacant_O_site_in_the_perfect_film": {"its_metals_(and_how_many_O_each_has)": "Zn at 1.90 Å (4 O), Zn at 1.93 Å (4 O), In at 2.09 Å (5 O)", "Bader_charge_e": -1.28, "electron's_potential_energy_over_the_mean_at_O_eV": 0.24}, "trapped_electrons": {"of_the_highest_filled_level": "In with 3 O has 22% (and gains 0.80 e), Zn with 3 O has 17% (and gains 0.37 e)", "closest_of_those_metals": "In–Zn at 2.60 Å, against 3.50 in the perfect film"}}, "search": "12 relaxations at neighbouring places, 13 NEBs and 15 saddles", "ionising": "It can give electrons to the conduction band. In r²SCAN the lowest such way found has its top 0.44 eV over the start. That is only an upper bound, and has no rate, since the band lies well over its true edge at this k-point. That way is lower than any hop that was found at this charge, so in r²SCAN it would probably ionise first.", "hops": [{"hop": "the vacancy moves", "saddles_on_the_way": 3, "film's_change": {"furthest_move": "O by 3.54 Å", "move_over_0.5_Å": "6 O, 6 Zn and 3 In", "bonds_broken": "6 In–O and 7 Zn–O", "bonds_made": "4 In–O and 9 Zn–O"}, "saddle": {"its_unstable_mode_moves_most": "O", "moving_O's_metals": "Zn at 1.93 Å (4 O), In at 2.01 Å (4 O)", "atoms_within_3.5_Å_of_the_moving_O_xyz": "O 0.00 0.00 0.00; Zn 1.56 1.13 -0.17; In 0.95 -1.38 1.10; Zn -0.58 1.46 2.08; Zn -2.17 -0.71 1.37; O -1.88 -2.13 0.14; O 0.89 2.43 1.20; O 0.86 2.10 -1.75; Zn 0.33 0.55 -2.80; Zn -1.42 -1.87 -1.74; O -1.45 -0.20 -2.80; Zn -2.03 1.59 -2.02; O 1.89 -2.80 -0.29", "imaginary_wavenumber_cm⁻¹": 206}, "end": {"trapped_electrons": {"of_the_highest_filled_level": "Zn with 3 O has 17% (and gains 0.42 e), In with 4 O has 17% (and gains 0.58 e)", "closest_of_those_metals": "Zn–In at 2.49 Å, against 2.99 in the perfect film"}, "metals_about_the_emptied_site": "In2Zn2"}, "end_over_the_start_eV": {"r²SCAN": -0.3, "HSE06": -0.34, "DD-PBE0": -0.33, "HISS": -0.26, "HSE06, relaxed": -0.39}, "barrier_eV": {"r²SCAN": 1.59, "HSE06": 1.74, "DD-PBE0": 1.83, "HISS": 2.24, "HSE06, relaxed": 1.71}, "barrier's_range_across_methods": {"eV": 0.65, "percent_of_their_mean": 36}, "repeats": [{"method": "r²SCAN in VASP 6.6.1, with its usual PAW potentials (In_d, Ga_d, Zn, O and H), at 600 eV and at the same k-point and structures. Where a filled level lies within 0.5 eV of the conduction edge, the lower of a singlet and a triplet is taken. A charged cell's PBEsol start warns of BRMIX, as it begins from neutral atoms.", "barrier_eV": 1.6}], "zero-point_change_eV": -0.07, "rates": {"100 °C": {"prefactor_THz": 2300.0, "log10_of_the_rate_per_second": {"DD-PBE0": -9.4}}, "250 °C": {"prefactor_THz": 1900.0, "log10_of_the_rate_per_second": {"DD-PBE0": -2.4}}, "400 °C": {"prefactor_THz": 1700.0, "log10_of_the_rate_per_second": {"DD-PBE0": 1.5}}}, "notes": ["At the saddle, in r²SCAN, HSE06, HISS and relaxed HSE06, the highest filled level lies over the conduction edge or within 0.3 eV of it, so in a larger cell the band may take its electrons.", "Its prefactor is unusually large, as the modes are much softer at the saddle. The harmonic rate may be too high, or another of its saddles may limit it."]}]}], "note_on_the_runs": "A run of rough relaxations has up to four, with the time of all and the steps of the longest.", "run_times": ["rough r²SCAN relaxations of a search, in our DFT code, 6 runs (161 atoms): 282 to 467 s each on 8 vCPUs (AMD EPYC).", "rough r²SCAN bands, with their saddles and descents, in our DFT code, 31 runs (161 atoms): 166 to 1,408 s each on 8 vCPUs (AMD EPYC, Intel Xeon).", "r²SCAN saddle search and single point, in our DFT code, 5 runs (161 atoms): 285 to 1,152 s each on 8 vCPUs (AMD EPYC, Intel Xeon).", "single points in HSE06, DD-PBE0, HISS, with the search for lower states, in our DFT code, 6 runs (161 atoms): 36 to 48 s each on one H200.", "HSE06 saddle search and single point, in our DFT code, 3 runs (161 atoms): 29 to 55 s each on one H200.", "r²SCAN relaxation and single point, in our DFT code, 4 runs (161 atoms): 195 to 332 s each on 8 vCPUs (AMD EPYC, Intel Xeon).", "HSE06 relaxation and single point, in our DFT code, 3 runs (161 atoms): 19 to 25 s each on one H200.", "the whole cell's rough r²SCAN force constants, by finite differences, in our DFT code, 4 runs (161 atoms): 143 to 178 s each on one H200.", "single points in HSE06, DD-PBE0, HISS, with the search for lower states, in our DFT code, 2 runs (161 atoms): 39 to 112 s each on one H100.", "HSE06 saddle search and single point, in our DFT code (161 atoms): 42 s on one H100.", "HSE06 relaxation and single point, in our DFT code (161 atoms): 22 s on one H100.", "the whole cell's rough r²SCAN force constants, by finite differences, in our DFT code, 2 runs (161 atoms): 181 to 208 s each on one H100."]}